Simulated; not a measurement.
{"reaction": "Sn(CH3)4 + CH3SH → Sn(CH3S)(CH3)3 + CH4", "what": "Protolysis in the gas: the CH3S of CH3SH takes the place of CH3 on Sn, and that leaves with its H.", "about": "One reaction of two uncharged molecules in the gas. The first is a precursor for atomic layer or chemical vapour deposition, a fragment of one or the product of its earlier exchanges, and the other a co-reactant, etchant, by-product or radical that it may meet. Such reactions run where doses overlap, and are only analogues of those on a surface. The reaction was listed by rule, so the same pair may react faster in another way, and its molecules may never have been made. Each is taken as a monomer, though some, such as BH3 and many of Al's, dimerise. Formulas show which atoms are joined, and no multiple bonds.", "method": {"program": "PySCF 2.15.1, in Gaussian basis sets with density fitting. Elements beyond Kr have scalar-relativistic core potentials, and lighter ones no relativity.", "search": "The learned potential OrbMol-v2 searched each molecule's shapes, conformers and spins. It sought the path from random guesses with the bonds half made, and by drawing the free molecules together, and followed each saddle down on both sides. Isomers of one complex are taken to interconvert freely.", "structures": "The lowest few forms of each molecule and the lowest path's saddles were relaxed in ωB97X-D3(BJ), in def2-TZVP with def2-SVP on C and H. So were that path's intermediates, and the reactants' complex and the deepest one where the potential binds them by over 34 kJ/mol, in one whole spin. That functional also gave the harmonic vibrations (by finite differences), the dipoles, the Mayer bond orders and the Hirshfeld charges, whose free atoms are spherical, spin-restricted Hartree–Fock ones.", "energies": "Single points on those structures in def2-TZVPD, with no counterpoise correction. ωB97M-V is the main method, and each molecule has the spin that is lowest in it. Open shells are unrestricted, and so is a singlet saddle, pair's complex or molecule with a partly filled d shell, where ωB97X-D3(BJ) finds that lower. Those states were tested for stability only in that functional, from which the others start. The d⁰ molecules of Cr, Ru and Os were tested too, unless a doubt says otherwise, but are taken as open shells only where all four functionals prefer that by 8 kJ/mol or more, since exact exchange favours it. Other singlet molecules are restricted and untested. r²SCAN has no exact exchange, and usually puts barriers too low. Spin–orbit coupling is left out, but for the levels of free O, OH and halogen atoms, which are from separate first-order PBE0 runs in our DFT code.", "CCSD(T)": "On restricted Hartree–Fock orbitals with a frozen core, in def2-TZVPP, plus MP2's change on going to def2-QZVPP. It isn't extrapolated to a complete basis. Transition metals' outer s and p shells, and the d shells of Ga to Br and In to I, are correlated in these valence bases with no counterpoise correction, which overbinds their saddles and complexes (by up to 26 kJ/mol, or 39%, in a few tests in MP2).", "thermal_terms": "Ideal gases at 1 bar, of rigid rotors with unscaled harmonic vibrations, each in one conformer. The entropy of modes under about 100 cm⁻¹ is damped by Grimme's formula. All the methods share these terms.", "rates": "Transition-state theory from the free reactants over each saddle, with Eckart's tunnelling. That is in series with their meeting, as hard spheres 5 Å across, and with the products' parting, by detailed balance with such a meeting (or for a single product, with its falling apart at kT/h). They're forward rates, in the limit of high pressure, with any complex in a steady state. An error of 10 kJ/mol changes one eightfold at 300 °C. The shared entropies' error can be tenfold too, and isn't in the spread."}, "known_errors": ["Against measurements on small molecules, ωB97M-V missed three of our five marks. Its reaction enthalpies are off by 7 kJ/mol on average (8%) in 27 cases with no transition metal, which passed, and by 20 (24%) in 14 with one, which missed. Its 16 rates of abstraction are off threefold on average, which passed. Its 12 other rates are off twentyfold, and their changes between like cases by 106%, which missed. The worst are its only two of transition metals: Ti(NMe2)4 with NH3 is ten million times too slow, for no known reason, and Fe(CO)4 with H2, which changes spin, 20,000 times too fast. Its 20 activation energies are off by 7 kJ/mol (42%), which missed. In that order CCSD(T), which lacks that Ti case, is off by 6%, 16%, elevenfold, eightfold and 21%. Four more cases have no calculated rate. Nearly all the rates are of silanes and germanes, and none is of Mo, W, Ru, Rh or Ir, nor of an exchange between centres, a silylation, an addition to an oxo or a transfer of O.", "In 47 random cases with a rate, most of them small, a separate search from other random starts gave one over ten times higher in 1 (2%), by 300,000 times, and over ten times lower in 2.", "DFT refines only the potential's lowest saddle for a stage, unless that fails. "], "molecules": {"Sn(CH3)4": {"spin": "singlet", "reacting_bonds": ["Sn–C 2.14 Å, order 1.02"], "charges_e": ["Sn +0.52"], "dipole_D": 0.0, "symmetry_number": 12}, "CH3SH": {"spin": "singlet", "reacting_bonds": ["H–S 1.34 Å, order 0.98"], "dipole_D": 1.59, "symmetry_number": 1}, "Sn(CH3S)(CH3)3": {"spin": "singlet", "reacting_bonds": ["Sn–S 2.39 Å, order 0.97"], "charges_e": ["Sn +0.49"], "dipole_D": 2.2, "symmetry_number": 1}, "CH4": {"spin": "singlet", "reacting_bonds": ["H–C 1.10 Å, order 1.00"], "dipole_D": 0.0, "symmetry_number": 12}}, "reaction_enthalpy_at_298_K_kJ_mol": {"ωB97M-V": -81.5, "PW6B95-D3(BJ)": -87.5, "PBE0-D3(BJ)": -85.8, "r²SCAN-D4": -87.6, "CCSD(T)": -82.1, "range": "6.1 kJ/mol, 7% of their mean size", "signs": "agree"}, "of_which_zero_point_kJ_mol": 4.6, "reaction_entropy_at_298_K_J_mol_K": -7.5, "ωB97M-V_reaction_free_energy_at_1_bar_kJ_mol": {"100 °C": -78.2, "200 °C": -76.7, "300 °C": -75.0, "400 °C": -73.1}, "paths": [{"whole_spin": "singlet", "tries": 128, "path": "The lowest found. A lower one may exist.", "stages": [{"saddle_between": "the reactants' complex and the products' complex, by descents on the potential, whose saddle is like this one", "imaginary_mode_cm-1": "1392i", "enthalpy_over_the_free_reactants_at_298_K_kJ_mol": {"ωB97M-V": 160.0, "PW6B95-D3(BJ)": 150.7, "PBE0-D3(BJ)": 139.4, "r²SCAN-D4": 131.6, "CCSD(T)": 159.0, "range": "28.4 kJ/mol, 19% of their mean size", "signs": "agree"}, "of_which_zero_point_kJ_mol": -1.7, "entropy_at_298_K_J_mol_K": -158.1, "parting": ["Sn–C 2.41 Å, order 0.54", "H–S 1.70 Å, order 0.46"], "forming": ["Sn–S 2.83 Å, order 0.43", "H–C 1.38 Å, order 0.41"], "charge_on_the_first_reactants_atoms_e": 0.18, "structure_Å": "Sn 0.00 0.00 0.00; C -0.21 1.44 -1.59; H -0.40 0.96 -2.55; H 0.73 2.01 -1.67; H -1.02 2.16 -1.38; C -2.31 -0.53 -0.39; H -3.11 -1.24 -0.11; H -2.13 -0.68 -1.47; H -2.70 0.48 -0.22; C 0.22 1.11 1.79; H 0.98 0.64 2.43; H 0.50 2.15 1.58; H -0.74 1.10 2.33; C 1.45 -1.37 -0.72; H 0.96 -2.16 -1.31; H 2.16 -0.84 -1.37; H 1.97 -1.84 0.12; C -0.80 -3.48 0.73; H 0.22 -3.89 0.62; H -1.45 -4.26 1.14; H -1.17 -3.22 -0.28; S -0.79 -2.03 1.81; H -1.66 -1.13 0.66"}]}], "rates": {"°C": [100, 200, 300, 400], "log10_rate_constant_cm3_per_molecule_and_s": {"ωB97M-V": [-36.4, -31.7, -28.6, -26.3], "PW6B95-D3(BJ)": [-35.1, -30.7, -27.7, -25.6], "PBE0-D3(BJ)": [-33.5, -29.5, -26.7, -24.7], "r²SCAN-D4": [-32.4, -28.6, -26.0, -24.1], "CCSD(T)": [-36.2, -31.6, -28.5, -26.3], "range": [4.0, 3.1, 2.6, 2.2]}, "ωB97M-V_log10_chance_per_collision": [-26.9, -22.3, -19.2, -17.0], "ωB97M-V_limited_at_300_°C_by": "a saddle", "ωB97M-V_tunnelling_factor_at_the_highest_saddle": [5.0, 2.4, 1.8, 1.5]}, "run_times": ["search over shapes, conformers and spins, with the learned potential OrbMol-v2, 4 runs (5 to 18 atoms): 9 to 50 s each on 4 vCPUs (AMD EPYC, Intel Xeon).", "ωB97X-D3(BJ) relaxations and vibrations, and single points in four functionals, in PySCF, 2 runs (17 to 18 atoms): 384 to 598 s each on 8 vCPUs (AMD EPYC, Intel Xeon).", "ωB97X-D3(BJ) relaxations and vibrations, and single points in four functionals, in PySCF, 2 runs (5 to 6 atoms): 15 to 39 s each on 4 vCPUs (AMD EPYC).", "search for a reaction's path, with the learned potential OrbMol-v2, 2 runs (23 atoms): 643 to 863 s each on 16 vCPUs (AMD EPYC).", "ωB97X-D3(BJ) saddle search and vibrations, and single points in four functionals, in PySCF (23 atoms): 1,539 s on 8 vCPUs (AMD EPYC).", "CCSD(T) in a triple-zeta basis, and MP2 in that and a quadruple-zeta one, in PySCF (23 atoms): 3,934 s on 32 vCPUs (Intel Xeon).", "CCSD(T) in a triple-zeta basis, and MP2 in that and a quadruple-zeta one, in PySCF, 2 runs (17 to 18 atoms): 1,463 to 5,380 s each on 16 vCPUs (AMD EPYC, Intel Xeon).", "CCSD(T) in a triple-zeta basis, and MP2 in that and a quadruple-zeta one, in PySCF, 2 runs (5 to 6 atoms): 7 to 28 s each on 4 vCPUs (AMD EPYC)."]}